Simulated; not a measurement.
{"material": "Pbcn CaNb₂O₆(010) on F-43m AlP(110)", "family": "junctions of semiconductors and insulators", "design": {"substrate": "AlP", "film": "CaNb2O6", "fit": 1}, "method": "One abrupt interface between two stoichiometric slabs in vacuum, at 0 K, with the film strained to the substrate. Indices are on the axes of each space group's standard setting. Each crystal was relaxed beforehand in r²SCAN+rVV10 in VASP. The learned potential PET-MAD ranked its faces and endings, and with D3 chose the arrangement, and but for magnetic metals and some other magnets set the film's thinning and inner displacements and each slab's far face, which DFT holds as they are. r²SCAN+rVV10 in our DFT code (PAW, 480 eV, dipole correction) relaxed up to 6 Å on each side of the interface, and the same atoms of each slab alone, for up to three pairs of endings. The values are those of the pair with the highest work of separation less the cost of its two cuts, which is the potential's less what the bare slabs gain in DFT. Band edges are those of the unstrained bulk crystals in HSE06, plus any spin–orbit shift from r²SCAN in VASP, lined up by the atoms' potentials in each slab's middle, and followed to the interface along any field there.", "check_against_measurements": {"summary": "The valence offsets were compared with published measurements on 103 pairs, whatever face was measured, and the conduction offsets on 40, many of them derived from measured gaps. They were 0.91 and 0.93 eV off (root mean square). Half of the valence offsets were within 0.38 eV, but 19 missed by over 1 eV, and the worst by 3.9 eV. Sorted afterwards, those with a face that is said to be made neutral by a partly filled plane, or with a warning of a field, did no better than predicting no change, and those with a gap of over 6 eV were about 1.2 eV off. The work and the dipole are unchecked. About a fifth of the library was added after this comparison: most of its magnets, ordered alloys and semimetals, every crystal of over 24 atoms, and those with Pr, Nd or a noble gas.", "properties": {"valence offset": {"bar": "missed, with a mean error in a change of 0.92 eV, against a bar of 0.35 and 1.76 for predicting no change", "least_change_taken_as_resolved": "0.95 eV"}, "conduction offset": {"bar": "missed, with a mean error in a change of 0.70 eV, against a bar of 0.35 and 1.42 for predicting no change", "least_change_taken_as_resolved": "0.95 eV"}}}, "known_limit": "Our DFT code often warns that a k-mesh, which is shifted off Γ, lacks the crystal's symmetry. For 107 bulk crystals with that warning, the HSE06 gaps were within 0.1 eV of VASP's. Its effect on the slabs is untested.", "warnings": ["Only those faces of CaNb₂O₆ that have small cells were tried, so it may have one of lower energy.", "Nothing tests how far the two crystals would react in time, or whether this interface could be grown. Other faces, endings or oxygen contents can give very different values."], "caution": "Some of these results are doubtful; see the notes after them.", "substrate": {"formula": "AlP", "space_group": "F-43m", "lattice_lengths_A": [5.464, 5.464, 5.464], "face": "(110)", "cells_in_the_ending": 1, "outer_planes_before_relaxing": "AlP, AlP at 1.9 Å", "on_the_relaxed_bare_face": "each element's outermost atom lies at a depth of 0.0 Å for P and 0.6 Å for Al", "hse06_gap_eV": 2.27, "r2scan_rvv10_gap_without_spin_orbit_coupling_eV": 1.86, "spin_orbit_coupling_included": false, "bare_ionisation_energy_eV": 6.29, "bare_electron_affinity_eV": 4.03}, "film": {"formula": "CaNb2O6", "space_group": "Pbcn", "lattice_lengths_A": [14.981, 5.737, 5.206], "face": "(010)", "cells_in_the_ending": 1, "outer_planes_before_relaxing": "O₄, Nb₂O₂ at 0.5 Å, Ca₂ at 1.0 Å, Nb₂O₂ at 1.5 Å", "on_the_relaxed_bare_face": "each element's outermost atom lies at a depth of 0.0 Å for O, 1.5 Å for Nb and 1.7 Å for Ca", "note": "The lattice lengths are the unstrained crystal's, and the bare levels the strained film's.", "hse06_gap_eV": 5.28, "r2scan_rvv10_gap_without_spin_orbit_coupling_eV": 4.18, "spin_orbit_coupling_included": true, "bare_ionisation_energy_eV": 9.12, "bare_electron_affinity_eV": 3.83}, "fit": "1 cell of CaNb₂O₆(010) on 4 of AlP(110), with [001] along [001], in 84.4 Å² and 206 atoms; the film is strained by +4.9% and +3.1% in the plane and −3.1% along its normal", "values": {"valence_offset_eV": -3.54, "conduction_offset_eV": -0.52, "work_of_separation_J_per_m2": 1.3, "shortest_distance_across_A": 1.78, "interface_dipole_eV": -0.71, "alignment": "staggered (type II), with the lower conduction edge in CaNb₂O₆ and the higher valence edge in AlP"}, "standard_errors": {}, "definitions": {"valence_offset_eV": "The film's valence edge less the substrate's.", "conduction_offset_eV": "The film's conduction edge less the substrate's.", "work_of_separation_J_per_m2": "The energy to part the interface into two relaxed slabs, with the film still strained.", "shortest_distance_across_A": "The shortest distance between an atom of the substrate and one of the film.", "interface_dipole_eV": "How far joining raises the film's levels against the substrate's, from where a common vacuum level puts them."}, "search": ["the learned potential PET-MAD, with D3's dispersion, relaxed 32 placings, and has a work of separation of 1.32 J/m² for this one", "AlP ends, before relaxing and in one cell of its face, in AlP, AlP at 1.9 Å", "CaNb₂O₆ ends, before relaxing and in one cell of its face, in O₄, Nb₂O₂ at 0.5 Å, Ca₂ at 1.0 Å, Nb₂O₂ at 1.5 Å"], "other_endings": [], "bonding": "shortest distance across 1.78 Å (O–Al, the film's atom first); contacts within 1.17 times their covalent radii and 0.7 Å of both atoms' shortest: O–Al 4.7 per nm² at 1.78–1.84 Å, Nb–P 3.6 per nm² at 2.65–2.93 Å, Ca–P 1.2 per nm² at 2.79 Å", "structure": {"cell_A": [[0.0, 5.464, 0.0], [-15.453, 0.0, 0.0], [0.0, 0.0, 51.84]], "symbols": "Al P Al P Al P Al P Al P Al P Al P Al P Al P Al P Al P Al P Al P Al P Al P Al P Al P Al P Al P Al P Al P Al P Al P Al P Al P Al P Al P Al P Al P Al P Al P Al P Al P Al P Al P Al P Al P Al P Al P Al P O O O O O O Nb Nb Ca Ca Nb Nb O O O O O O O O O O O O Nb Nb Ca Ca Nb Nb O O O O O O O O O O O O Nb Nb Ca Ca Nb Nb O O O O O O O O O O O O Nb Nb Ca Ca Nb Nb O O O O O O O O O O O O Nb Nb Ca Ca Nb Nb O O O O O O O O O O O O Nb Nb Ca Ca Nb Nb O O O O O O O O O O O O Nb Nb Ca Ca Nb Nb O O O O O O", "substrate_atoms": 80, "positions_from_the_learned_potential_A": [[-9.66, 2.33, 7.28], [-11.6, 1.22, 6.68], [-11.59, 0.0, 8.7], [-9.66, 4.1, 8.79], [-9.66, 2.72, 10.73], [-11.59, 1.34, 10.69], [-11.59, 0.0, 12.64], [-9.66, 4.1, 12.64], [-9.66, 2.73, 14.57], [-11.59, 1.37, 14.57], [-11.59, 0.0, 16.5], [-9.66, 4.1, 16.5], [-9.66, 2.73, 18.43], [-11.59, 1.37, 18.43], [-11.6, 0.01, 20.38], [-9.67, 4.13, 20.31], [-9.65, 2.83, 22.27], [-11.52, 1.36, 22.31], [-11.56, 5.46, 24.26], [-9.52, 4.18, 24.17], [-5.8, 2.33, 7.28], [-7.73, 1.22, 6.68], [-7.73, 0.0, 8.7], [-5.8, 4.1, 8.79], [-5.79, 2.72, 10.73], [-7.73, 1.34, 10.69], [-7.73, 0.0, 12.64], [-5.8, 4.1, 12.64], [-5.8, 2.73, 14.57], [-7.73, 1.37, 14.57], [-7.73, 0.0, 16.5], [-5.8, 4.1, 16.5], [-5.8, 2.73, 18.43], [-7.73, 1.37, 18.43], [-7.73, 5.45, 20.34], [-5.78, 4.12, 20.33], [-5.87, 2.83, 22.3], [-7.76, 1.48, 22.14], [-7.7, 0.32, 24.13], [-6.03, 4.14, 24.21], [-1.94, 2.33, 7.28], [-3.87, 1.22, 6.68], [-3.86, 0.0, 8.7], [-1.93, 4.1, 8.79], [-1.93, 2.72, 10.73], [-3.86, 1.34, 10.69], [-3.86, 0.0, 12.64], [-1.93, 4.1, 12.64], [-1.93, 2.73, 14.57], [-3.86, 1.37, 14.57], [-3.86, 0.0, 16.5], [-1.93, 4.1, 16.5], [-1.93, 2.73, 18.43], [-3.86, 1.37, 18.43], [-3.86, 0.02, 20.41], [-1.94, 4.06, 20.39], [-1.93, 2.6, 22.29], [-3.95, 1.38, 22.37], [-3.95, 5.22, 24.13], [-1.97, 3.97, 24.14], [-13.53, 2.33, 7.28], [-0.0, 1.22, 6.68], [-0.0, 0.0, 8.7], [-13.52, 4.1, 8.79], [-13.52, 2.72, 10.73], [-15.45, 1.34, 10.69], [0.0, 0.0, 12.64], [-13.52, 4.1, 12.64], [-13.52, 2.73, 14.57], [0.0, 1.37, 14.57], [0.0, 0.0, 16.5], [-13.52, 4.1, 16.5], [-13.52, 2.73, 18.43], [0.0, 1.37, 18.43], [-15.45, 5.43, 20.38], [-13.51, 4.07, 20.36], [-13.46, 2.68, 22.29], [-15.42, 1.3, 22.32], [-15.37, 5.22, 24.15], [-13.4, 3.99, 24.19], [-0.13, 1.01, 45.16], [-11.09, 0.42, 45.16], [-4.21, 2.4, 44.37], [-7.0, 4.49, 44.38], [-1.74, 4.06, 44.18], [-9.47, 2.83, 44.18], [-0.7, 0.19, 43.75], [-10.51, 1.23, 43.76], [-5.6, 0.71, 43.48], [-13.33, 3.44, 43.21], [-3.08, 3.08, 43.21], [-8.13, 3.81, 43.21], [-1.93, 1.4, 42.87], [-9.28, 0.03, 42.87], [-14.62, 5.22, 42.8], [-12.04, 1.66, 42.79], [-4.04, 4.67, 42.54], [-7.16, 2.22, 42.55], [-7.09, 4.98, 41.72], [-4.12, 1.91, 41.72], [-11.88, 4.35, 41.68], [-14.77, 2.53, 41.68], [-9.37, 2.79, 41.35], [-1.83, 4.11, 41.35], [-8.13, 1.01, 41.1], [-3.07, 0.42, 41.09], [-13.33, 0.71, 41.01], [-5.6, 3.45, 40.6], [-10.74, 3.75, 40.41], [-0.46, 3.14, 40.41], [-9.56, 0.1, 40.16], [-1.64, 1.33, 40.16], [-6.97, 1.59, 39.87], [-4.23, 5.3, 39.86], [-11.76, 2.24, 39.79], [-14.9, 4.66, 39.79], [-14.89, 1.94, 39.0], [-11.77, 4.95, 39.0], [-4.22, 2.61, 38.86], [-6.99, 4.28, 38.86], [-1.6, 4.06, 38.58], [-9.6, 2.83, 38.58], [-0.43, 0.41, 38.36], [-10.77, 1.02, 38.35], [-5.6, 0.72, 38.14], [-13.33, 3.45, 37.86], [-3.03, 3.16, 37.63], [-8.18, 3.73, 37.63], [-1.85, 1.33, 37.41], [-9.35, 0.09, 37.41], [-14.71, 5.32, 37.12], [-11.95, 1.56, 37.12], [-4.02, 4.7, 37.01], [-7.18, 2.19, 37.0], [-7.18, 4.92, 36.21], [-4.02, 1.97, 36.21], [-11.94, 4.29, 36.09], [-14.72, 2.59, 36.09], [-9.35, 2.82, 35.8], [-1.85, 4.07, 35.8], [-8.18, 1.0, 35.58], [-3.03, 0.43, 35.58], [-13.33, 0.72, 35.34], [-5.6, 3.45, 35.07], [-10.77, 3.75, 34.85], [-0.44, 3.14, 34.85], [-9.6, 0.1, 34.63], [-1.6, 1.33, 34.63], [-6.99, 1.55, 34.35], [-4.22, 5.34, 34.36], [-11.77, 2.22, 34.21], [-14.89, 4.68, 34.21], [-14.89, 1.94, 33.44], [-11.77, 4.95, 33.44], [-4.22, 2.61, 33.3], [-6.99, 4.28, 33.3], [-1.6, 4.06, 33.02], [-9.6, 2.83, 33.02], [-0.43, 0.41, 32.8], [-10.77, 1.02, 32.79], [-5.6, 0.72, 32.58], [-13.33, 3.45, 32.3], [-3.03, 3.16, 32.07], [-8.18, 3.73, 32.07], [-1.85, 1.33, 31.85], [-9.35, 0.09, 31.85], [-14.71, 5.32, 31.56], [-11.95, 1.56, 31.56], [-4.02, 4.7, 31.45], [-7.18, 2.19, 31.44], [-7.2, 4.87, 30.6], [-4.04, 1.99, 30.61], [-12.01, 4.21, 30.46], [-14.64, 2.71, 30.49], [-9.35, 2.76, 30.2], [-1.83, 4.15, 30.27], [-8.19, 0.98, 30.07], [-3.03, 0.45, 30.04], [-13.34, 0.74, 29.89], [-5.61, 3.41, 29.38], [-10.85, 3.57, 29.27], [-0.32, 3.43, 29.31], [-9.67, 0.03, 29.17], [-1.63, 1.46, 29.12], [-7.03, 1.47, 28.79], [-4.22, 5.33, 28.8], [-11.73, 1.99, 28.56], [-14.91, 4.97, 28.67], [-14.92, 2.25, 27.83], [-11.59, 4.56, 27.71], [-4.35, 2.73, 27.4], [-6.85, 3.95, 27.34], [-1.66, 4.43, 27.58], [-9.46, 2.46, 27.29], [-0.69, 0.83, 27.32], [-10.39, 0.67, 27.3], [-5.67, 0.67, 27.05], [-12.93, 2.85, 26.71], [-3.0, 3.61, 26.56], [-8.07, 3.25, 26.2], [-1.95, 1.89, 26.47], [-9.08, 5.14, 26.61], [-15.22, 0.43, 25.78], [-11.53, 1.01, 25.77], [-3.84, 5.26, 25.94], [-7.47, 1.54, 25.49]], "relaxed_positions_A": [[-9.66, 2.33, 7.28], [-11.6, 1.22, 6.68], [-11.59, 0.0, 8.7], [-9.66, 4.1, 8.79], [-9.66, 2.72, 10.73], [-11.59, 1.34, 10.69], [-11.59, 0.0, 12.64], [-9.66, 4.1, 12.64], [-9.66, 2.73, 14.57], [-11.59, 1.37, 14.57], [-11.59, 0.0, 16.5], [-9.66, 4.1, 16.5], [-9.66, 2.73, 18.43], [-11.59, 1.37, 18.43], [-11.6, 0.01, 20.38], [-9.68, 4.13, 20.32], [-9.66, 2.83, 22.27], [-11.53, 1.36, 22.33], [-11.57, 5.47, 24.28], [-9.53, 4.19, 24.2], [-5.8, 2.33, 7.28], [-7.73, 1.22, 6.68], [-7.73, 0.0, 8.7], [-5.8, 4.1, 8.79], [-5.79, 2.72, 10.73], [-7.73, 1.34, 10.69], [-7.73, 0.0, 12.64], [-5.8, 4.1, 12.64], [-5.8, 2.73, 14.57], [-7.73, 1.37, 14.57], [-7.73, 0.0, 16.5], [-5.8, 4.1, 16.5], [-5.8, 2.73, 18.43], [-7.73, 1.37, 18.43], [-7.73, 5.46, 20.34], [-5.78, 4.13, 20.34], [-5.87, 2.84, 22.3], [-7.76, 1.48, 22.16], [-7.72, 0.34, 24.16], [-6.05, 4.15, 24.25], [-1.94, 2.33, 7.28], [-3.87, 1.22, 6.68], [-3.86, 0.0, 8.7], [-1.93, 4.1, 8.79], [-1.93, 2.72, 10.73], [-3.86, 1.34, 10.69], [-3.86, 0.0, 12.64], [-1.93, 4.1, 12.64], [-1.93, 2.73, 14.57], [-3.86, 1.37, 14.57], [-3.86, 0.0, 16.5], [-1.93, 4.1, 16.5], [-1.93, 2.73, 18.43], [-3.86, 1.37, 18.43], [-3.87, 0.03, 20.41], [-1.95, 4.07, 20.4], [-1.94, 2.6, 22.29], [-3.96, 1.37, 22.4], [-3.95, 5.22, 24.16], [-1.97, 3.97, 24.17], [-13.53, 2.33, 7.28], [-0.0, 1.22, 6.68], [-0.0, 0.0, 8.7], [-13.52, 4.1, 8.79], [-13.52, 2.72, 10.73], [-15.45, 1.34, 10.69], [0.0, 0.0, 12.64], [-13.52, 4.1, 12.64], [-13.52, 2.73, 14.57], [0.0, 1.37, 14.57], [0.0, 0.0, 16.5], [-13.52, 4.1, 16.5], [-13.52, 2.73, 18.43], [0.0, 1.37, 18.43], [-15.45, 5.43, 20.37], [-13.51, 4.07, 20.37], [-13.48, 2.69, 22.3], [-15.43, 1.29, 22.35], [-15.36, 5.24, 24.18], [-13.4, 3.98, 24.23], [-0.12, 1.03, 45.19], [-11.08, 0.44, 45.19], [-4.2, 2.42, 44.4], [-6.99, 4.51, 44.4], [-1.73, 4.08, 44.21], [-9.46, 2.85, 44.21], [-0.69, 0.21, 43.78], [-10.5, 1.25, 43.78], [-5.6, 0.73, 43.5], [-13.32, 3.46, 43.24], [-3.07, 3.1, 43.23], [-8.12, 3.83, 43.23], [-1.92, 1.42, 42.89], [-9.27, 0.05, 42.89], [-14.61, 5.24, 42.82], [-12.03, 1.68, 42.82], [-4.04, 4.69, 42.57], [-7.15, 2.24, 42.58], [-7.08, 5.0, 41.75], [-4.11, 1.93, 41.74], [-11.88, 4.37, 41.7], [-14.76, 2.55, 41.7], [-9.36, 2.81, 41.38], [-1.82, 4.13, 41.38], [-8.12, 1.03, 41.12], [-3.06, 0.44, 41.12], [-13.32, 0.73, 41.04], [-5.59, 3.47, 40.63], [-10.74, 3.77, 40.44], [-0.45, 3.16, 40.44], [-9.56, 0.12, 40.19], [-1.63, 1.35, 40.19], [-6.96, 1.61, 39.89], [-4.22, 5.32, 39.89], [-11.75, 2.26, 39.81], [-14.89, 4.67, 39.82], [-14.88, 1.96, 39.02], [-11.77, 4.97, 39.02], [-4.21, 2.63, 38.88], [-6.98, 4.3, 38.88], [-1.59, 4.08, 38.6], [-9.59, 2.85, 38.6], [-0.43, 0.43, 38.38], [-10.76, 1.04, 38.38], [-5.59, 0.74, 38.17], [-13.32, 3.47, 37.89], [-3.02, 3.18, 37.66], [-8.17, 3.75, 37.66], [-1.84, 1.35, 37.44], [-9.34, 0.11, 37.44], [-14.7, 5.34, 37.14], [-11.94, 1.58, 37.14], [-4.01, 4.72, 37.03], [-7.18, 2.21, 37.03], [-7.17, 4.94, 36.23], [-4.01, 1.99, 36.23], [-11.93, 4.31, 36.12], [-14.71, 2.61, 36.11], [-9.34, 2.84, 35.82], [-1.85, 4.09, 35.82], [-8.17, 1.02, 35.61], [-3.02, 0.45, 35.61], [-13.32, 0.74, 35.37], [-5.59, 3.47, 35.09], [-10.76, 3.77, 34.88], [-0.43, 3.16, 34.88], [-9.59, 0.12, 34.66], [-1.6, 1.35, 34.66], [-6.98, 1.57, 34.38], [-4.21, 5.36, 34.38], [-11.76, 2.24, 34.23], [-14.88, 4.69, 34.24], [-14.88, 1.96, 33.46], [-11.77, 4.97, 33.46], [-4.21, 2.63, 33.32], [-6.98, 4.3, 33.32], [-1.59, 4.08, 33.04], [-9.59, 2.85, 33.04], [-0.43, 0.43, 32.82], [-10.76, 1.04, 32.82], [-5.59, 0.74, 32.61], [-13.32, 3.47, 32.33], [-3.02, 3.18, 32.1], [-8.17, 3.75, 32.1], [-1.84, 1.35, 31.88], [-9.34, 0.11, 31.88], [-14.7, 5.34, 31.59], [-11.94, 1.58, 31.58], [-4.01, 4.72, 31.47], [-7.18, 2.21, 31.47], [-7.2, 4.9, 30.65], [-4.02, 2.0, 30.66], [-12.0, 4.23, 30.49], [-14.64, 2.72, 30.55], [-9.34, 2.78, 30.22], [-1.83, 4.17, 30.3], [-8.19, 1.0, 30.08], [-3.01, 0.46, 30.05], [-13.33, 0.76, 29.88], [-5.61, 3.42, 29.37], [-10.85, 3.59, 29.28], [-0.31, 3.43, 29.34], [-9.64, 0.04, 29.2], [-1.62, 1.48, 29.16], [-7.0, 1.47, 28.81], [-4.21, 5.35, 28.82], [-11.72, 2.0, 28.6], [-14.89, 4.96, 28.71], [-14.9, 2.23, 27.91], [-11.59, 4.57, 27.75], [-4.34, 2.73, 27.41], [-6.85, 3.99, 27.37], [-1.64, 4.47, 27.62], [-9.44, 2.45, 27.31], [-0.68, 0.82, 27.33], [-10.38, 0.69, 27.3], [-5.68, 0.67, 27.03], [-12.95, 2.82, 26.72], [-2.99, 3.62, 26.59], [-8.05, 3.26, 26.21], [-1.92, 1.9, 26.52], [-9.08, 5.15, 26.63], [-15.17, 0.47, 25.81], [-11.53, 1.02, 25.8], [-3.83, 5.26, 25.98], [-7.47, 1.55, 25.53]], "largest_force_eV_per_A": 0.049}, "notes_on_the_results": {"warnings": ["In the slab of CaNb₂O₆, the elements' potentials have shifted from the bulk's by amounts that differ by 0.52 eV, and their mean places its edges.", "Alone, the slab of CaNb₂O₆ has rearranged, moving an atom of O by 1.6 Å. Its bare levels are that slab's, and the work is measured against it."]}, "run_times": ["structure search with the learned potential PET-MAD and D3 (206 atoms): 707 s on 16 vCPUs (AMD EPYC).", "r²SCAN+rVV10 potentials and edges of a bulk crystal in our DFT code, 2 runs (2 to 36 atoms): 12 s each on 16 vCPUs (AMD EPYC).", "HSE06 band edges of a bulk crystal in our DFT code (2 atoms): 4 s on 16 vCPUs (AMD EPYC).", "HSE06 band edges of a bulk crystal in our DFT code (36 atoms): 21 s on 60 vCPUs (AMD EPYC).", "r²SCAN+rVV10 relaxation of a slab in our DFT code, 3 runs (80 to 206 atoms): 27 to 780 s each on 16 vCPUs (AMD EPYC, Intel Xeon).", "r²SCAN+rVV10 single point of a slab in our DFT code, 3 runs (80 to 206 atoms): 19 to 349 s each on 16 vCPUs (AMD EPYC, Intel Xeon)."]}